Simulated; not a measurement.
{"step": "CH3CHC* → CH2CHC* + H*", "face": "TiSi(210)", "method": "r²SCAN+rVV10 single points in two plane-wave PAW programs, our DFT code and VASP 6.6.1 (at 600 eV, mostly on its GW or hard potentials, with real-space projectors and from a rough start in RPBE), on a saddle and the minima on its two sides, as rev-vdW-DF2 made them from a learned potential's path. They share the slab of 64 atoms, the k-mesh and the smearing. Both values are without spin, so that they can be compared. rev-vdW-DF2 found no moment at the saddle, though r²SCAN may have a lower, magnetic state. The minima needn't be the lowest states of the reactants and products, and a star marks what is adsorbed. This tests the programs, and says nothing of the functional's own error.", "bonded": {"before": "C to 1 Si and 2 Ti; C to 1 Ti", "top": "C to 1 Si and 2 Ti; C to 1 Ti (×2); H to 1 Si and 1 Ti", "after": "C to 1 Si and 2 Ti; C to 1 Ti (×2); H to 1 Si and 1 Ti"}, "top_above_the_minimum_before_it_eV": {"our DFT code": 0.426, "VASP": 0.425, "difference": "0.001 eV, 0.2% of their mean size"}, "top_above_the_minimum_after_it_eV": {"our DFT code": 0.02, "VASP": 0.02, "difference": "0.000 eV, of values near zero"}, "run_times": ["r²SCAN+rVV10 single point on a slab in our DFT code, with a search for lower electronic states, 3 runs (71 atoms): 162 to 236 s each on 16 vCPUs (Intel Xeon)."]}